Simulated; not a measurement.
{"formula": "KCmSiS4", "space_group": "P2_1", "property": "magnetic ground state among collinear orders", "method": {"name": "r²SCAN+rVV10", "program": "dft", "known_error": "On compounds of Ce, Yb and the actinides in our tests, it told rightly whether a magnet has a net moment or is an antiferromagnet in 29 of 41, and gave moments to 30 of 43 that have no magnetic order."}, "notes": ["The moments are spins alone, and a site's is that within a sphere whose radius is about 0.4 of its atom's shortest bond.", "The values with spin–orbit coupling rest on a further run, with no atom moved and the spins started along c. All the others leave it out.", "Nearly all the compounds of Cm from which the hull is built are copies of like elements' compounds, so a missing competing phase is likelier than usual.", "The gap in r²SCAN+rVV10 is typically 20 to 30% too narrow, by our tests.", "With spin–orbit coupling a gap in r²SCAN+rVV10 is usually too narrow, so it needn't be nearer the real one than the gap without."], "caution": "Some of these results are doubtful; see the notes after them.", "structure": {"cell": {"a": 6.439, "b": 6.601, "c": 8.519, "beta": 107.8}, "sites": [["K", "2a", 0.2279, 0, 0.4341], ["Cm", "2a", 0.2705, 0.0173, 0.9488], ["Si", "2a", 0.2835, 0.4849, 0.1826], ["S", "2a", 0.0899, 0.4411, 0.9334], ["S", "2a", 0.0883, 0.4848, 0.3393], ["S", "2a", 0.4802, 0.7498, 0.2134], ["S", "2a", 0.4799, 0.7496, 0.7706]], "relaxed_in": "r²SCAN+rVV10", "starting_structure": "a guess, made by putting other elements into another crystal's structure, with its cell estimated from like compounds, by learned potentials and a fit to DFT's volumes"}, "values": {"magnetic_order": "antiferromagnetic", "kind_of_order_is_decided_in_this_method": true, "net_moment_μB_per_formula_unit": 0.0, "site_moments_μB": {"Cm": [6.72, -6.72]}, "with_spin_orbit": {"sizes_of_spin_moments_μB": {"Cm": 6.55}}, "without_it_on_the_same_k_points": {"sizes_of_spin_moments_μB": {"Cm": 6.72}}, "list_of_orders": [{"order": "spins opposed in all of the Cm–Cm pairs at 4.34 Å, none at 5.06 Å, all at 6.44 Å and all at 8.08 Å", "energy_meV_per_magnetic_atom": -3.2}, {"order": "spins opposed in all of the Cm–Cm pairs at 4.34 Å, none at 5.06 Å, all at 6.44 Å and none at 8.08 Å", "energy_meV_per_magnetic_atom": -3.2}, {"order": "the ground state's order (spins opposed in all of the Cm–Cm pairs at 4.34 Å, all at 5.06 Å, none at 6.44 Å and all at 8.08 Å)", "energy_meV_per_magnetic_atom": -3.0}, {"order": "spins opposed in all of the Cm–Cm pairs at 4.34 Å, all at 5.06 Å, none at 6.44 Å and none at 8.08 Å", "energy_meV_per_magnetic_atom": -3.0}, {"order": "parallel spins", "energy_meV_per_magnetic_atom": 0}]}, "ground_state": {"method": "r²SCAN+rVV10", "program": "dft", "energy_above_hull_meV_per_atom": 0}, "notes_on_the_results": {"notes": ["By their coarse meshes of k-points, the list's energies can be several meV off.", "Spins are opposed in all of the Cm–Cm pairs at 4.34 Å and in all at 5.06 Å. The spins form alternating (010) layers, 3.3 Å apart.", "This is the lowest state found from ten collinear starts. The list's distances and energies, per Cm, are from rougher runs with fewer k-points, on the structure relaxed from parallel spins. With the full k-points, and relaxed only where that promised a gain, this state lies 3.0 meV per Cm below parallel spins. Relaxing this order promised next to no gain, so its structure is the one to which the parallel start relaxed. The order that is lowest in the list has no final run to set against this one, so the pattern of the opposed spins is in doubt. The list leaves out further states, from −1.5 up."]}}